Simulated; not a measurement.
{"formula": "Mo3ReBe8", "space_group": "P3m1", "property": "Bader charges", "method": {"name": "r²SCAN, with Bader's analysis of the density", "program": "our DFT code", "known_error": "In our tests on over 100 crystals, our DFT code's and VASP's mean charges of an element differed by 0.01 e in the median, and by about 0.3 e at most, in perchlorates, where our DFT code's match a calculation with all the electrons."}, "notes": ["Sites are numbered by element in the order of the structure's list, and are given only where an element's atoms differ by 0.05 e or more.", "A Bader charge is not an oxidation state: in a salt it's usually smaller, and in an alloy it also counts how the atoms share the space.", "Our own script averages the atoms' charges, and gives any maximum of the density on a bond between two like atoms of a non-metal or metalloid to those atoms.", "Electrons between the atoms, as in an electride, count as an atom's unless the density has a maximum there.", "The values leave out spin–orbit coupling."], "caution": "Some of these results are doubtful; see the notes after them.", "structure": {"cell": {"a": 4.408, "c": 7.259}, "sites": [["Mo", "1a", 0, 0, 0], ["Mo", "1a", 0, 0, 0.3763], ["Mo", "1b", "1/3", "2/3", 0.5032], ["Re", "1b", "1/3", "2/3", 0.8769], ["Be", "1c", "2/3", "1/3", 0.4401], ["Be", "1c", "2/3", "1/3", 0.9389], ["Be", "3d", 0.4969, 0.5031, 0.1877], ["Be", "3d", 0.8362, 0.1638, 0.6914]], "relaxed_in": "r²SCAN", "starting_structure": "a guess, made by putting other elements into another crystal's structure, and relaxing or resizing it with learned potentials"}, "values": {"mean_charges_e": {"Mo": -0.41, "Re": -3.45, "Be": null}, "charges_of_unlike_sites_e": {"Mo1": -0.22, "Mo2": -0.58, "Mo3": -0.44}, "mean_basin_volumes_Å3": {"Mo": 16.9, "Re": 27.4, "Be": 5.0}, "electrons_outside_the_atoms_per_formula_unit": null}, "ground_state": {"method": "r²SCAN", "program": "our DFT code", "energy_above_hull_meV_per_atom": 0, "magnetic_order": "none"}, "notes_on_the_results": {"notes": ["The density has maxima away from the nuclei, whose 1.09 electrons per formula unit belong to no atom.", "Some are so faint that a small change of the density could remove them. Be has +0.72 e with them and about +0.59 without, so its charge is not settled.", "The basins leave out 3% of the cell, where the density is under 0.001 electrons per bohr³ or belongs to no atom."]}, "run_times": {"this_property": ["Our DFT code, r²SCAN single point with Bader charges (12 atoms, 847 k-points): 61 s on 4 vCPUs (AMD EPYC)."]}}